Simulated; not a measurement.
{"material": "R-3c TeO₃(01-12) on P4₂/nmc HfO₂(001)", "family": "junctions of semiconductors and insulators", "design": {"substrate": "HfO2 P4_2/nmc", "film": "TeO3", "fit": 1}, "method": "One abrupt interface between two stoichiometric slabs in vacuum, at 0 K, with the film strained to the substrate. Indices are on the axes of each space group's standard setting. Each crystal was relaxed beforehand in r²SCAN+rVV10 in VASP. The learned potential PET-MAD ranked its faces and endings, and with D3 chose the arrangement, and but for magnetic metals and some other magnets set the film's thinning and inner displacements and each slab's far face, which DFT holds as they are. r²SCAN+rVV10 in our DFT code (PAW, 480 eV, dipole correction) relaxed up to 6 Å on each side of the interface, and the same atoms of each slab alone, for up to three pairs of endings. The values are those of the pair with the highest work of separation less the cost of its two cuts, which is the potential's less what the bare slabs gain in DFT. Band edges are those of the unstrained bulk crystals in HSE06, plus any spin–orbit shift from r²SCAN in VASP, lined up by the atoms' potentials in each slab's middle, and followed to the interface along any field there.", "check_against_measurements": {"summary": "The valence offsets were compared with published measurements on 103 pairs, whatever face was measured, and the conduction offsets on 40, many of them derived from measured gaps. They were 0.91 and 0.93 eV off (root mean square). Half of the valence offsets were within 0.38 eV, but 19 missed by over 1 eV, and the worst by 3.9 eV. Sorted afterwards, those with a face that is said to be made neutral by a partly filled plane, or with a warning of a field, did no better than predicting no change, and those with a gap of over 6 eV were about 1.2 eV off. The work and the dipole are unchecked. About a fifth of the library was added after this comparison: most of its magnets, ordered alloys and semimetals, every crystal of over 24 atoms, and those with Pr, Nd or a noble gas.", "properties": {"valence offset": {"bar": "missed, with a mean error in a change of 0.92 eV, against a bar of 0.35 and 1.76 for predicting no change", "least_change_taken_as_resolved": "0.95 eV"}, "conduction offset": {"bar": "missed, with a mean error in a change of 0.70 eV, against a bar of 0.35 and 1.42 for predicting no change", "least_change_taken_as_resolved": "0.95 eV"}}}, "known_limit": "Our DFT code often warns that a k-mesh, which is shifted off Γ, lacks the crystal's symmetry. For 107 bulk crystals with that warning, the HSE06 gaps were within 0.1 eV of VASP's. Its effect on the slabs is untested.", "warnings": ["Nothing tests how far the two crystals would react in time, or whether this interface could be grown. Other faces, endings or oxygen contents can give very different values."], "caution": "Some of these results are doubtful; see the notes after them.", "substrate": {"formula": "HfO2", "space_group": "P4_2/nmc", "lattice_lengths_A": [3.564, 3.564, 5.152], "face": "(001)", "cells_in_the_ending": 1, "outer_planes_before_relaxing": "O, Hf at 1.0 Å, O at 2.1 Å, O at 2.6 Å", "on_the_relaxed_bare_face": "each element's outermost atom lies at a depth of 0.0 Å for O and 0.9 Å for Hf", "hse06_gap_eV": 6.3, "r2scan_rvv10_gap_without_spin_orbit_coupling_eV": 5.16, "spin_orbit_coupling_included": true, "bare_ionisation_energy_eV": 9.08, "bare_electron_affinity_eV": 2.77}, "film": {"formula": "TeO3", "space_group": "R-3c", "lattice_lengths_A": [4.883, 4.883, 13.041], "face": "(01-12)", "cells_in_the_ending": 1, "outer_planes_before_relaxing": "O, O₂ at 1.3 Å, Te₂ at 1.8 Å, O₂ at 2.3 Å (the cut goes through a plane of O₂, and leaves it partly filled, with O)", "on_the_relaxed_bare_face": "each element's outermost atom lies at a depth of 0.0 Å for O and 1.7 Å for Te", "note": "The lattice lengths are the unstrained crystal's, and the bare levels the strained film's.", "hse06_gap_eV": 3.15, "r2scan_rvv10_gap_without_spin_orbit_coupling_eV": 2.13, "spin_orbit_coupling_included": true, "bare_ionisation_energy_eV": 11.19, "bare_electron_affinity_eV": 8.04}, "fit": "1 cell of TeO₃(01-12) on 2 of HfO₂(001), with [01-1-1] along [110], in 25.4 Å² and 90 atoms; the film is strained by +3.2% and −2.7% in the plane and +0.3% along its normal", "values": {"valence_offset_eV": -0.77, "conduction_offset_eV": -3.93, "work_of_separation_J_per_m2": 2.62, "shortest_distance_across_A": 1.91, "interface_dipole_eV": 1.35, "alignment": "staggered (type II), with the lower conduction edge in TeO₃ and the higher valence edge in HfO₂"}, "standard_errors": {}, "definitions": {"valence_offset_eV": "The film's valence edge less the substrate's.", "conduction_offset_eV": "The film's conduction edge less the substrate's.", "work_of_separation_J_per_m2": "The energy to part the interface into two relaxed slabs, with the film still strained.", "shortest_distance_across_A": "The shortest distance between an atom of the substrate and one of the film.", "interface_dipole_eV": "How far joining raises the film's levels against the substrate's, from where a common vacuum level puts them."}, "search": ["the learned potential PET-MAD, with D3's dispersion, relaxed 32 placings, and has a work of separation of 2.50 J/m² for this one", "HfO₂ ends, before relaxing and in one cell of its face, in O, Hf at 1.0 Å, O at 2.1 Å, O at 2.6 Å", "TeO₃ ends, before relaxing and in one cell of its face, in O, O₂ at 1.3 Å, Te₂ at 1.8 Å, O₂ at 2.3 Å (the cut goes through a plane of O₂, and leaves it partly filled, with O)"], "other_endings": [], "bonding": "shortest distance across 1.91 Å (Te–O, the film's atom first); contacts within 1.17 times their covalent radii and 0.7 Å of both atoms' shortest: Te–O 3.9 per nm² at 1.91 Å, O–Hf 11.8 per nm² at 2.18–2.43 Å", "structure": {"cell_A": [[3.564, 3.564, 0.0], [-3.564, 3.564, 0.0], [0.0, 0.0, 53.76]], "symbols": "O Hf O O Hf O O Hf O O Hf O O Hf O O Hf O O Hf O O Hf O O Hf O O Hf O O Hf O O Hf O O Hf O O Hf O O O O Te Te O O O O O O Te Te O O O O O O Te Te O O O O O O Te Te O O O O O O Te Te O O O O O O Te Te O O O", "substrate_atoms": 42, "positions_from_the_learned_potential_A": [[-1.81, 3.57, 7.21], [1.76, 1.79, 8.15], [-0.02, 1.79, 9.09], [-1.8, 3.57, 9.82], [3.54, 3.56, 10.79], [-0.0, 1.78, 11.79], [-1.78, 3.56, 12.39], [1.78, 1.78, 13.4], [0.0, 1.78, 14.44], [-1.78, 3.56, 14.94], [0.0, 0.0, 15.98], [0.0, 1.78, 17.02], [-1.78, 3.56, 17.52], [1.78, 1.78, 18.56], [0.03, 2.21, 19.41], [-1.9, 3.65, 20.05], [0.07, 7.05, 21.33], [0.63, 1.87, 21.86], [-1.67, 3.44, 22.6], [-1.76, 5.29, 23.65], [0.09, 2.43, 24.23], [1.76, 3.57, 7.21], [1.76, 5.35, 8.15], [-0.02, 5.36, 9.09], [1.76, 3.57, 9.82], [-0.02, 3.56, 10.79], [-0.0, 5.35, 11.79], [1.78, 3.56, 12.39], [-1.78, 1.78, 13.4], [-0.0, 5.35, 14.44], [1.78, 3.56, 14.94], [0.0, 3.56, 15.98], [-0.0, 5.35, 17.02], [1.78, 3.56, 17.52], [-1.78, 1.78, 18.56], [-0.05, 5.4, 19.65], [1.91, 3.91, 20.28], [-0.06, 3.6, 21.04], [0.14, 5.22, 22.34], [2.4, 3.69, 23.16], [-1.74, 1.9, 23.96], [0.09, 4.93, 25.07], [-2.27, 2.35, 46.55], [0.01, 1.29, 45.25], [1.29, 3.54, 45.34], [1.68, 5.42, 44.87], [1.66, 1.86, 44.52], [-0.11, 5.89, 44.16], [-1.3, 3.64, 44.24], [1.01, 2.3, 42.83], [2.03, 4.85, 42.99], [-0.33, 4.72, 41.63], [-2.61, 3.46, 41.66], [1.45, 1.65, 41.08], [1.46, 5.22, 41.15], [-0.33, 2.16, 40.63], [1.94, 3.43, 40.6], [0.91, 5.64, 39.32], [-1.76, 4.63, 39.32], [-0.53, 0.97, 38.01], [0.77, 3.26, 38.03], [1.25, 5.03, 37.54], [1.25, 1.46, 37.54], [-0.53, 5.52, 37.07], [-1.82, 3.23, 37.04], [0.71, 1.88, 35.76], [1.6, 4.43, 35.76], [-0.73, 4.34, 34.45], [-3.0, 3.06, 34.47], [1.06, 1.27, 33.98], [1.05, 4.83, 33.98], [-0.73, 1.76, 33.51], [1.55, 3.04, 33.48], [0.51, 5.24, 32.2], [-2.16, 4.23, 32.2], [2.64, 4.14, 30.89], [0.37, 2.86, 30.91], [0.85, 4.64, 30.41], [0.85, 1.07, 30.41], [-0.93, 5.15, 29.89], [-2.19, 2.85, 29.9], [0.25, 1.46, 28.59], [1.29, 4.06, 28.61], [-1.12, 3.84, 27.43], [0.15, 6.2, 27.43], [0.67, 0.8, 26.84], [0.59, 4.4, 26.86], [-1.17, 1.25, 26.16], [1.23, 2.59, 26.42], [-2.35, 3.8, 25.1]], "relaxed_positions_A": [[-1.81, 3.57, 7.21], [1.76, 1.79, 8.15], [-0.02, 1.79, 9.09], [-1.8, 3.57, 9.82], [3.54, 3.56, 10.79], [-0.0, 1.78, 11.79], [-1.78, 3.56, 12.39], [1.78, 1.78, 13.4], [0.0, 1.78, 14.44], [-1.78, 3.56, 14.94], [0.0, 0.0, 15.98], [0.0, 1.78, 17.02], [-1.78, 3.56, 17.52], [1.78, 1.78, 18.56], [0.03, 2.23, 19.42], [-1.9, 3.67, 20.05], [0.07, 7.05, 21.32], [0.64, 1.88, 21.86], [-1.67, 3.44, 22.6], [-1.78, 5.3, 23.62], [0.09, 2.44, 24.25], [1.76, 3.57, 7.21], [1.76, 5.35, 8.15], [-0.02, 5.36, 9.09], [1.76, 3.57, 9.82], [-0.02, 3.56, 10.79], [-0.0, 5.35, 11.79], [1.78, 3.56, 12.39], [-1.78, 1.78, 13.4], [0.0, 5.35, 14.44], [1.78, 3.56, 14.94], [0.0, 3.56, 15.98], [0.0, 5.35, 17.02], [1.78, 3.56, 17.52], [-1.78, 1.78, 18.56], [-0.06, 5.42, 19.67], [1.91, 3.95, 20.31], [-0.07, 3.61, 21.03], [0.13, 5.23, 22.35], [2.4, 3.69, 23.17], [-1.74, 1.9, 23.95], [0.12, 4.93, 25.1], [-2.27, 2.35, 46.55], [0.01, 1.29, 45.25], [1.29, 3.54, 45.34], [1.69, 5.41, 44.86], [1.66, 1.86, 44.52], [-0.11, 5.89, 44.15], [-1.3, 3.63, 44.24], [1.01, 2.3, 42.83], [2.04, 4.84, 42.99], [-0.33, 4.72, 41.62], [-2.61, 3.45, 41.65], [1.46, 1.65, 41.07], [1.46, 5.22, 41.15], [-0.33, 2.15, 40.63], [1.95, 3.43, 40.6], [0.92, 5.64, 39.32], [-1.76, 4.62, 39.32], [-0.53, 0.97, 38.0], [0.77, 3.25, 38.03], [1.26, 5.03, 37.54], [1.26, 1.46, 37.54], [-0.53, 5.52, 37.07], [-1.82, 3.23, 37.04], [0.72, 1.87, 35.76], [1.61, 4.42, 35.76], [-0.72, 4.33, 34.44], [-2.99, 3.05, 34.47], [1.06, 1.26, 33.98], [1.06, 4.83, 33.98], [-0.73, 1.75, 33.51], [1.55, 3.03, 33.48], [0.52, 5.24, 32.2], [-2.16, 4.22, 32.2], [2.64, 4.13, 30.88], [0.37, 2.86, 30.91], [0.85, 4.63, 30.41], [0.85, 1.06, 30.41], [-0.93, 5.13, 29.93], [-2.22, 2.84, 29.93], [0.27, 1.43, 28.61], [1.26, 4.07, 28.62], [-1.11, 3.86, 27.44], [0.18, 6.2, 27.44], [0.68, 0.79, 26.84], [0.6, 4.4, 26.86], [-1.16, 1.25, 26.21], [1.22, 2.6, 26.46], [-2.35, 3.81, 25.11]], "largest_force_eV_per_A": 0.06}, "notes_on_the_results": {"warnings": ["Alone, the slab of TeO₃ has states deep in its gap, as a face that isn't fully reconstructed does. Its bare levels, the dipole and the work may therefore be far from a real surface's, and so may the line-up where the crystals hardly bond."]}, "run_times": ["structure search with the learned potential PET-MAD and D3 (90 atoms): 222 s on 16 vCPUs (AMD EPYC).", "r²SCAN+rVV10 potentials and edges of a bulk crystal in our DFT code, 2 runs (6 to 8 atoms): 4 to 7 s each on 16 vCPUs (AMD EPYC, Intel Xeon).", "HSE06 band edges of a bulk crystal in our DFT code, 2 runs (6 to 8 atoms): 7 to 11 s each on 16 vCPUs (AMD EPYC).", "r²SCAN+rVV10 relaxation of a slab in our DFT code, 3 runs (42 to 90 atoms): 66 to 510 s each on 16 vCPUs (Intel Xeon).", "r²SCAN+rVV10 single point of a slab in our DFT code, 3 runs (42 to 90 atoms): 16 to 102 s each on 16 vCPUs (AMD EPYC, Intel Xeon)."]}